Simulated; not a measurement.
{"property": "how strain changes a point defect's energies", "host": "bixbyite Y2O3", "formula": "Y2O3", "defect": "Ca on a site of Y paired with a vacancy of O", "symbol": "Ca_Y–v_O", "method": "Plane-wave PAW DFT, in a supercell of 160 sites with one k-point away from Γ, Gaussian smearing of 0.01 eV and no symmetry, at 0 K and without vibrations, dispersion or spin–orbit coupling. Each charge starts from its own lowest site, structure and spin, which a search of many sites, rebonded shapes and random moves had found in r²SCAN and HSE06, without strain and with an older build. HSE06 relaxed the atoms to 0.005 eV/Å without strain, and to 0.01 at each strain of the series. DD-r²SCAN and r²SCAN each moved the atoms again, without strain. Each method has its own lattice and elastic constants, and its cutoff's middle is 510 eV in HSE06, 570 eV in DD-r²SCAN and 570 eV in r²SCAN. DD-r²SCAN is a dielectric-dependent global hybrid on r²SCAN, whose 26.7% of exact exchange is the inverse of r²SCAN's optical permittivity. Each relaxed cell was searched for lower electronic states, with an open shell's net spin held. A strained one starts from the unstrained structure and magnetic order, so another form may come lower under strain. Dipoles come from the stress less the perfect supercell's, averaged over the defect's own symmetry. Charged formation energies have Kumagai and Oba's correction, with r²SCAN's static permittivity and its slope in the strain. Their dipoles take the band edge's own slope, in place of the program's estimated offset.", "known_error": "Against measurements, and as a share of their mean size, HSE06 missed the volumes of 12 dopants in Si, Ge, GaAs and diamond by 20% on average, the pressure shifts of 16 levels in Si, Ge, GaAs and InP by 19%, and the traceless dipoles of 6 defects in Si and diamond by 26%, with every clear sign right. Most of those levels' shifts are largely the band's own. No other host was checked, and so no oxide or nitride.", "definitions": "Strain and stress are positive in tension. The conventional cell's a lies along x and its b in the plane of x and y, and tensors are listed as xx, yy, zz, yz, xz and xy. The elastic dipole is minus the formation energy's slope in the strain, with the atoms' chemical potentials fixed. The relaxation volume is that energy's slope in the pressure, where 1 Å³ is 6.24 meV/GPa. It's the crystal's change of volume at a fixed number of sites. An atom's listed neighbours are only its nearest, and may leave out bonds that are over about a tenth longer. So these volumes and the series leave out the new site that a vacancy's atom may take elsewhere, which its formation volume and enthalpy would include. A charged defect's values depend on where its electrons go, and have the Fermi level tied to the valence band's top unless they name the conduction band. Where a strain splits either edge, dipoles and slopes take its mean, while the series takes the highest valence state and the lowest conduction one. Under biaxial strain the crystal is a film on the named plane with a free face, and under uniaxial stress a bar along the named direction with free sides, both by linear elasticity. Slopes are for the printed orientation under each equivalent plane or direction. The series takes at each sign the one that lowers the energy most, as if the defect could turn. Each charge is oriented and turned by itself, so the difference of two charges' printed slopes needn't be a level's. The values hold only for the printed form and its copies under the host's symmetry. Any form on an unlike site or along an unlike bond wasn't strained, though it can lie close in energy and have slopes of the other sign.", "notes": ["All the methods share a supercell and k-point that needn't have the host's symmetry. Where an unpaired electron has nearly equal orbitals to choose from, that can pick one or turn the dipole."], "host_crystal": {"space_group": "Ia-3", "a_b_c_Å": {"HSE06": [10.587, 10.587, 10.587], "DD-r²SCAN": [10.566, 10.566, 10.566], "r²SCAN": [10.609, 10.609, 10.609]}, "volume_per_atom_Å3": {"HSE06": 14.83, "DD-r²SCAN": 14.75, "r²SCAN": 14.93}, "bulk_modulus_GPa": {"HSE06": 149, "DD-r²SCAN": 156, "r²SCAN": 149}, "elastic_constants_in_HSE06_GPa": {"C11": 226, "C12": 110, "C44": 76}, "band_gap_eV": {"HSE06": 5.69, "DD-r²SCAN": 6.87, "r²SCAN": 4.67}, "gap_under_pressure_meV_per_GPa": {"HSE06": 28.9, "DD-r²SCAN": 29.2, "r²SCAN": 27.2}, "dipole_to_add_per_unit_charge_for_the_conduction_band_in_HSE06_eV": [4.3, 4.3, 4.3, 0.0, 0.0, 0.0]}, "states": [{"charge": 1, "net_spin_μB": 0, "structure_in_HSE06": {"point_group_within_0.1_Å": "1", "in_words": "One Ca has 5 O at 2.20 to 2.33 Å, and lies 0.21 Å from a site of Y, which in the perfect crystal has 6 neighbours at a mean 2.28 Å. A site of O, which in the perfect crystal has 4 neighbours at a mean 2.28 Å, is empty, with 3 Y at 2.46 to 2.56 Å and 1 Ca at 2.49 Å from its middle.", "nearest_atoms_Å": ["Ca -0.55 -0.75 -0.83", "O -1.63 -2.05 -2.24", "O -1.89 0.91 -1.74", "O 0.96 -1.99 0.45", "O -2.00 -1.71 0.71", "O 1.04 0.49 -2.00", "Y -0.59 2.52 2.09", "Y 1.93 2.09 -0.81", "Y 2.36 -0.81 1.73"]}, "Bader_charges_and_volumes_in_HSE06": "Ca +1.57 e and 13.3 Å³; the perfect host's O -1.49 e and 16.2 Å³; the perfect host's Y +2.23 e and 12.8 Å³", "elastic_dipole_eV": {"HSE06": [2.6, 3.5, 4.3, -0.5, 1.3, -0.3], "DD-r²SCAN": [2.6, 3.3, 4.2, -0.6, 1.3, -0.2], "r²SCAN": [2.4, 3.2, 4.0, -0.6, 1.3, -0.1]}, "relaxation_volume_Å3": {"HSE06": 3.7, "DD-r²SCAN": 3.5, "r²SCAN": 3.4}, "relaxation_volume_with_the_Fermi_level_at_the_conduction_band_Å3": {"HSE06": 8.4, "DD-r²SCAN": 8.1, "r²SCAN": 7.8}, "slopes_of_the_formation_energy": {"meV_per_%_of_biaxial_strain": {"(0 0 1)": {"HSE06": -19, "DD-r²SCAN": -17, "r²SCAN": -16}, "(0 1 0)": {"HSE06": -36, "DD-r²SCAN": -35, "r²SCAN": -32}, "(1 0 0)": {"HSE06": -52, "DD-r²SCAN": -50, "r²SCAN": -47}}, "meV_per_%_of_strain_under_uniaxial_stress": {"[1 1 0]": {"HSE06": -4, "DD-r²SCAN": -4, "r²SCAN": -5}, "[1 -1 0]": {"HSE06": -12, "DD-r²SCAN": -9, "r²SCAN": -8}, "[1 0 -1]": {"HSE06": 2, "DD-r²SCAN": 1, "r²SCAN": 3}, "[1 0 1]": {"HSE06": -30, "DD-r²SCAN": -29, "r²SCAN": -29}, "[0 1 -1]": {"HSE06": -27, "DD-r²SCAN": -27, "r²SCAN": -27}, "[0 1 1]": {"HSE06": -15, "DD-r²SCAN": -13, "r²SCAN": -11}}}}, {"charge": 0, "net_spin_μB": 1, "structure_in_HSE06": {"point_group_within_0.04_Å": "1", "in_words": "One Ca has 5 O at 2.27 to 2.35 Å, and lies on a site of Y, which in the perfect crystal has 6 neighbours at a mean 2.28 Å. A site of O, which in the perfect crystal has 4 neighbours at a mean 2.28 Å, is empty, with 3 Y at 2.35 to 2.43 Å and 1 Ca at 2.40 Å from its middle. The largest moments, in μB, are 0.23 on Y, 0.23 on Y, 0.16 on Y and 0.13 on Ca.", "nearest_atoms_Å": ["Ca -0.79 0.54 -0.72", "O -2.26 1.62 -2.07", "O 0.69 2.03 -1.75", "O -1.80 1.91 0.88", "O 0.41 -0.93 -2.11", "Y 2.00 0.55 2.41", "O -2.06 -1.04 0.46", "Y 1.64 -2.23 -0.75", "Y -0.78 -1.86 2.04"]}, "Bader_charges_and_volumes_in_HSE06": "Ca +1.55 e and 13.0 Å³", "elastic_dipole_eV": {"HSE06": [2.5, 2.3, 2.5, 0.2, -0.1, -0.4], "DD-r²SCAN": [2.4, 2.2, 2.4, 0.1, -0.1, -0.4], "r²SCAN": [2.2, 2.0, 2.2, 0.1, -0.1, -0.4]}, "relaxation_volume_Å3": {"HSE06": 2.6, "DD-r²SCAN": 2.4, "r²SCAN": 2.3}, "slopes_of_the_formation_energy": {"meV_per_%_of_biaxial_strain": {"(0 0 1), (1 0 0)": {"HSE06": -23, "DD-r²SCAN": -22, "r²SCAN": -20}, "(0 1 0)": {"HSE06": -28, "DD-r²SCAN": -26, "r²SCAN": -24}}, "meV_per_%_of_strain_under_uniaxial_stress": {"[1 1 0]": {"HSE06": -4, "DD-r²SCAN": -5, "r²SCAN": -3}, "[1 -1 0]": {"HSE06": -15, "DD-r²SCAN": -13, "r²SCAN": -13}, "[1 0 -1], [0 1 1]": {"HSE06": -12, "DD-r²SCAN": -11, "r²SCAN": -10}, "[1 0 1]": {"HSE06": -11, "DD-r²SCAN": -10, "r²SCAN": -8}, "[0 1 -1]": {"HSE06": -7, "DD-r²SCAN": -7, "r²SCAN": -7}}}}, {"charge": -1, "net_spin_μB": 0, "structure_in_HSE06": {"point_group_within_0.1_Å": "1", "in_words": "One Ca has 5 O at 2.33 to 2.37 Å, and lies on a site of Y, which in the perfect crystal has 6 neighbours at a mean 2.28 Å. A site of O, which in the perfect crystal has 4 neighbours at a mean 2.28 Å, is empty, with 3 Y at 2.27 to 2.35 Å and 1 Ca at 2.33 Å from its middle.", "nearest_atoms_Å": ["Ca -0.76 0.53 -0.70", "Y 1.95 0.51 2.34", "O -2.28 1.62 -2.09", "Y 1.62 -2.17 -0.72", "Y -0.75 -1.82 1.98", "O 0.68 2.06 -1.79", "O -1.84 1.93 0.87", "O 0.38 -0.92 -2.19", "O -2.12 -1.04 0.44"]}, "elastic_dipole_eV": {"HSE06": [3.8, 4.5, 4.3, 1.0, 0.9, 0.4], "DD-r²SCAN": [3.8, 4.6, 4.4, 1.1, 1.0, 0.5], "r²SCAN": [3.5, 4.3, 4.0, 0.9, 0.9, 0.4]}, "relaxation_volume_Å3": {"HSE06": 4.5, "DD-r²SCAN": 4.4, "r²SCAN": 4.2}, "relaxation_volume_with_the_Fermi_level_at_the_conduction_band_Å3": {"HSE06": -0.1, "DD-r²SCAN": -0.3, "r²SCAN": -0.1}, "slopes_of_the_formation_energy": {"meV_per_%_of_biaxial_strain": {"(0 0 1)": {"HSE06": -41, "DD-r²SCAN": -40, "r²SCAN": -38}, "(0 1 0)": {"HSE06": -37, "DD-r²SCAN": -36, "r²SCAN": -32}, "(1 0 0)": {"HSE06": -51, "DD-r²SCAN": -52, "r²SCAN": -47}}, "meV_per_%_of_strain_under_uniaxial_stress": {"[1 1 0]": {"HSE06": -21, "DD-r²SCAN": -22, "r²SCAN": -20}, "[1 -1 0]": {"HSE06": -12, "DD-r²SCAN": -10, "r²SCAN": -10}, "[1 0 -1]": {"HSE06": -5, "DD-r²SCAN": -3, "r²SCAN": -2}, "[1 0 1]": {"HSE06": -25, "DD-r²SCAN": -26, "r²SCAN": -24}, "[0 1 -1]": {"HSE06": -9, "DD-r²SCAN": -8, "r²SCAN": -8}, "[0 1 1]": {"HSE06": -32, "DD-r²SCAN": -34, "r²SCAN": -30}}}}], "levels": [{"transition": "(+1/0)", "above_the_valence_band_eV": {"HSE06": 3.47, "DD-r²SCAN": 4.08, "r²SCAN": 2.67}, "growth_of_its_distance_from_the_valence_band_meV_per_GPa": {"HSE06": -7, "DD-r²SCAN": -7, "r²SCAN": -7}, "growth_of_its_distance_from_the_conduction_band_meV_per_GPa": {"HSE06": 36, "DD-r²SCAN": 36, "r²SCAN": 34}}, {"transition": "(0/-1)", "above_the_valence_band_eV": {"HSE06": 4.62, "DD-r²SCAN": 5.43, "r²SCAN": 3.9}, "growth_of_its_distance_from_the_valence_band_meV_per_GPa": {"HSE06": 12, "DD-r²SCAN": 12, "r²SCAN": 12}, "growth_of_its_distance_from_the_conduction_band_meV_per_GPa": {"HSE06": 17, "DD-r²SCAN": 17, "r²SCAN": 15}}], "agreement_of_the_methods": "Each of the defect's volumes and slopes has 3 methods. Of the 28 that aren't close to zero, they agree on every sign, and their range is a median 10% of the largest size. They agree on the order of the charges' volumes.", "series_in_HSE06": {"hydrostatic_pressure": {"volume_change_%": [-1.5, 0.0, 1.5], "pressure_GPa": [2.31, 0.0, -2.16], "band_gap_eV": [5.75, 5.685, 5.621], "charge_+1": {"change_in_formation_energy_meV": [47, 0, -56], "the_same_at_the_conduction_band_meV": [111, 0, -120], "mean_distance_from_Ca_to_its_5_nearest_O_Å": [2.287, 2.302, 2.318], "mean_distance_from_an_empty_site_of_O_to_its_neighbours_Å": [2.487, 2.507, 2.527]}, "charge_0": {"change_in_formation_energy_meV": [32, 0, -41], "mean_distance_from_Ca_to_its_5_nearest_O_Å": [2.314, 2.33, 2.345], "mean_distance_from_an_empty_site_of_O_to_its_neighbours_Å": [2.375, 2.396, 2.416]}, "charge_-1": {"change_in_formation_energy_meV": [59, 0, -67], "mean_distance_from_Ca_to_its_5_nearest_O_Å": [2.342, 2.359, 2.375], "mean_distance_from_an_empty_site_of_O_to_its_neighbours_Å": [2.306, 2.325, 2.343]}, "(+1/0)_above_the_valence_band_eV": [3.452, 3.467, 3.482], "(0/-1)_above_the_valence_band_eV": [4.651, 4.624, 4.598]}, "biaxial_strain_on_(0 0 1)_unless_another_is_named": {"strain_%": [-2.0, -1.0, 0.0, 1.0, 2.0], "stress_GPa": [-4.82, -2.34, 0.0, 2.22, 4.31], "volume_change_per_unit_strain": 1.02, "band_gap_eV": [5.732, 5.714, 5.685, 5.617, 5.537], "rise_of_the_valence_top_beyond_its_mean_slope_meV": [33, 13, 0, 23, 56], "charge_+1": {"plane": ["(0 0 1)", "(0 0 1)", null, "(1 0 0)", "(1 0 0)"], "change_in_formation_energy_meV": [28, 22, 0, -40, -91], "the_same_at_the_conduction_band_meV": [75, 50, 0, -108, -239], "mean_distance_from_Ca_to_its_5_nearest_O_Å": [2.287, 2.295, 2.302, 2.316, 2.331], "mean_distance_from_an_empty_site_of_O_to_its_neighbours_Å": [2.477, 2.492, 2.507, 2.522, 2.538]}, "charge_0": {"plane": ["(1 0 0)", "(1 0 0)", null, "(0 1 0)", "(0 1 0)"], "change_in_formation_energy_meV": [15, 15, 0, -36, -88], "mean_distance_from_Ca_to_its_5_nearest_O_Å": [2.316, 2.323, 2.33, 2.345, 2.36], "mean_distance_from_an_empty_site_of_O_to_its_neighbours_Å": [2.363, 2.379, 2.396, 2.41, 2.426]}, "charge_-1": {"plane": ["(0 1 0)", "(0 1 0)", null, "(1 0 0)", "(1 0 0)"], "change_in_formation_energy_meV": [13, 16, 0, -80, -184], "mean_distance_from_Ca_to_its_5_nearest_O_Å": [2.331, 2.344, 2.359, 2.365, 2.371], "mean_distance_from_an_empty_site_of_O_to_its_neighbours_Å": [2.3, 2.312, 2.325, 2.341, 2.358]}, "(+1/0)_above_the_valence_band_eV": [3.454, 3.46, 3.467, 3.47, 3.47], "(0/-1)_above_the_valence_band_eV": [4.621, 4.625, 4.624, 4.58, 4.528]}, "uniaxial_stress_along_[1 1 0]_unless_another_is_named": {"strain_%": [-1.0, 0.0, 1.0], "stress_GPa": [-1.86, 0.0, 1.8], "volume_change_per_unit_strain": 0.41, "band_gap_eV": [5.696, 5.685, 5.658], "rise_of_the_valence_top_beyond_its_mean_slope_meV": [5, 0, 8], "charge_+1": {"direction": ["[1 0 -1]", null, "[1 0 1]"], "change_in_formation_energy_meV": [-2, 0, -26], "the_same_at_the_conduction_band_meV": [9, 0, -54], "mean_distance_from_Ca_to_its_5_nearest_O_Å": [2.297, 2.302, 2.305], "mean_distance_from_an_empty_site_of_O_to_its_neighbours_Å": [2.502, 2.507, 2.51]}, "charge_0": {"direction": ["[1 1 0]", null, "[1 -1 0]"], "change_in_formation_energy_meV": [2, 0, -17], "mean_distance_from_Ca_to_its_5_nearest_O_Å": [2.323, 2.33, 2.332], "mean_distance_from_an_empty_site_of_O_to_its_neighbours_Å": [2.391, 2.396, 2.399]}, "charge_-1": {"direction": ["[1 0 -1]", null, "[0 1 1]"], "change_in_formation_energy_meV": [-3, 0, -44], "mean_distance_from_Ca_to_its_5_nearest_O_Å": [2.351, 2.359, 2.362], "mean_distance_from_an_empty_site_of_O_to_its_neighbours_Å": [2.324, 2.325, 2.334]}, "(+1/0)_above_the_valence_band_eV": [3.47, 3.467, 3.476], "(0/-1)_above_the_valence_band_eV": [4.619, 4.624, 4.597]}}, "run_times": ["HSE06 relaxation and search for lower states of the perfect supercell, in the DFT code (160 atoms): 39 s on one H200.", "HSE06 relaxation and search for lower states, in the DFT code, 3 runs (159 atoms): 40 to 57 s each on one H100.", "HSE06 relaxations and searches for lower states under strain of the perfect supercell, in the DFT code, 7 runs (160 atoms): 62 to 134 s each on one H200.", "HSE06 relaxations and searches for lower states under strain of the perfect supercell, in the DFT code, 2 runs (160 atoms): 72 to 123 s each on one H100.", "HSE06 relaxations and searches for lower states under strain, in the DFT code, 3 runs (159 atoms): 219 to 357 s each on one H100.", "DD-r²SCAN relaxation and search for lower states of the perfect supercell, in the DFT code (160 atoms): 51 s on one H200.", "DD-r²SCAN relaxation and search for lower states, in the DFT code, 3 runs (159 atoms): 65 to 185 s each on one H100.", "r²SCAN relaxation and search for lower states of the perfect supercell, in the DFT code (160 atoms): 117 s on 16 vCPUs (AMD EPYC).", "r²SCAN relaxation and search for lower states, in the DFT code, 3 runs (159 atoms): 223 to 775 s each on 16 vCPUs (AMD EPYC 9755, Intel Xeon 6975P-C)."]}